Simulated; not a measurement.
{"formula": "GeTaTe6", "space_group": "C2/m", "property": "Bader charges", "method": {"name": "r²SCAN+rVV10, with Bader's analysis of the density", "program": "our DFT code", "known_error": "In our tests on over 100 crystals, our DFT code's and VASP's mean charges of an element differed by 0.01 e in the median, and by about 0.3 e at most, in perchlorates, where our DFT code's match a calculation with all the electrons."}, "notes": ["Sites are numbered by element in the order of the structure's list, and are given only where an element's atoms differ by 0.05 e or more.", "A Bader charge is not an oxidation state: in a salt it's usually smaller, and in an alloy it also counts how the atoms share the space.", "Our own script averages the atoms' charges, and gives any maximum of the density on a bond between two like atoms of a non-metal or metalloid to those atoms.", "Electrons between the atoms, as in an electride, count as an atom's unless the density has a maximum there.", "The values leave out spin–orbit coupling."], "structure": {"cell": {"a": 14.087, "b": 3.856, "c": 18.009, "beta": 107.08}, "sites": [["Ge", "4i", 0.2193, 0, 0.4083], ["Ta", "4i", 0.2259, 0, 0.2592], ["Te", "4i", 0.0749, 0, 0.1112], ["Te", "4i", 0.1326, 0, 0.651], ["Te", "4i", 0.1912, 0, 0.8226], ["Te", "4i", 0.3294, 0, 0.9799], ["Te", "4i", 0.3798, 0, 0.5408], ["Te", "4i", 0.4246, 0, 0.7414]], "relaxed_in": "r²SCAN+rVV10", "starting_structure": "a guess, made by putting other elements into another crystal's structure, and relaxing or resizing it with learned potentials"}, "values": {"mean_charges_e": {"Ge": 0.24, "Ta": 1.39, "Te": -0.27}, "charges_of_unlike_sites_e": {"Te1": -0.17, "Te2": -0.49, "Te3": -0.22, "Te4": -0.04, "Te5": -0.25, "Te6": -0.45}, "mean_basin_volumes_Å3": {"Ge": 18.3, "Ta": 15.1, "Te": 33.4}}, "ground_state": {"method": "r²SCAN+rVV10", "program": "our DFT code", "energy_above_hull_meV_per_atom": 16, "magnetic_order": "none"}, "run_times": {"this_property": ["Our DFT code, r²SCAN+rVV10 single point with Bader charges (16 atoms, 216 k-points): 38 s on 16 vCPUs (Intel Xeon)."]}}